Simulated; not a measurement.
{"series": "A film of wurtzite Al₀.₆₇Sc₀.₃₃N (0001), 8 cation planes thick, at the polar bulk's lattice, between Pt(111) electrodes, polarised upwards, with one added H atom", "what_changes": "the defect's depth, from the bottom", "about": "These values are gathered from the members' own records, and the series may have further members that aren't given here. A pair of members is compared in the methods that have both. The methods disagree on it if two put it in opposite orders, each by more than any stated margin, and it's otherwise too close to tell if one is within that margin. Signs are counted likewise. A percentage is null where the mean size is within the margin. Agreement between methods doesn't show that they're right.", "quantities": [{"quantity": "the energy to make the defect, in eV, against half of H₂", "methods_and_checks": ["Each is a shorted, periodic stack at 0 K, relaxed in r²SCAN+rVV10 in VASP from one domain, with interfaces that the learned potential PET-MAD proposed. The other methods are single points on that structure. The electrodes are strained onto the film, by amounts and in cells that can differ between members. An alloy is one ordered arrangement. A stack with an electrode of pure Fe, Co or Ni has collinear spin, and any other has no spin, even if it's magnetic. A defect can trade electrons with the electrodes, and a charged one is then a sheet of charge, which can cost more than a dilute one would. These energies have no measured values to be checked against. Faces of nearly the same energy can have very different barriers, and the search can miss a lower one. Between HfO₂, Hf₀.₅Zr₀.₅O₂ and ZrO₂ on one electrode, beyond the usual shift between those films, 30% of the barriers differed by over 0.25 eV (14% of their mean), and the worst by 2.5 eV, which can reverse the change on switching. So such a difference may come from the face that was found, and not from the film or electrode."], "members": [{"member": "in the bottom electrode", "note": "There is one in 55 Å², and the atom is -4.1 Å above the bottom cation plane.", "r²SCAN+rVV10": 0.26, "PBEsol": 0.17, "LDA": 0.01, "RPBE": 0.48}, {"member": "in the layer of cation plane 2", "note": "There is one in 55 Å², and the atom is 1.4 Å above the bottom cation plane.", "r²SCAN+rVV10": 0.24, "PBEsol": 0.17, "LDA": 0.09, "RPBE": 0.29}, {"member": "in the layer of cation plane 3", "note": "There is one in 55 Å², and the atom is 4.0 Å above the bottom cation plane.", "r²SCAN+rVV10": 0.46, "PBEsol": 0.34, "LDA": 0.23, "RPBE": 0.56}, {"member": "in the layer of cation plane 4", "note": "There is one in 55 Å², and the atom is 6.4 Å above the bottom cation plane.", "r²SCAN+rVV10": 0.55, "PBEsol": 0.44, "LDA": 0.3, "RPBE": 0.7}, {"member": "in the layer of cation plane 5", "note": "There is one in 55 Å², and the atom is 8.9 Å above the bottom cation plane.", "r²SCAN+rVV10": 0.53, "PBEsol": 0.41, "LDA": 0.28, "RPBE": 0.7}, {"member": "in the layer of cation plane 6", "note": "There is one in 55 Å², and the atom is 11.4 Å above the bottom cation plane.", "r²SCAN+rVV10": 0.4, "PBEsol": 0.29, "LDA": 0.16, "RPBE": 0.59}, {"member": "in the layer of cation plane 7", "note": "There is one in 55 Å², and the atom is 13.9 Å above the bottom cation plane.", "r²SCAN+rVV10": 0.22, "PBEsol": 0.11, "LDA": -0.03, "RPBE": 0.43}, {"member": "in the top electrode", "note": "There is one in 55 Å², and the atom is 21.2 Å above the bottom cation plane.", "r²SCAN+rVV10": 0.1, "PBEsol": -0.02, "LDA": -0.22, "RPBE": 0.42}], "agreement": {"margin": 0.05, "all methods": {"on_each_member's_sign": {"agree": 5, "disagree": 1, "too_close_to_tell": 2}, "on_each_pair's_order": {"agree": 20, "disagree": 3, "too_close_to_tell": 5}}, "PBEsol against r²SCAN+rVV10": {"on_each_member's_sign": {"agree": 7, "disagree": 0, "too_close_to_tell": 1}, "on_each_pair's_order": {"agree": 23, "disagree": 0, "too_close_to_tell": 5}, "mean_difference": -0.106, "mean_absolute_difference_as_percent_of_the_mean_size": 30.8, "mean_absolute_difference_in_changes_between_members_as_percent_of_their_mean_size": 9.6}, "LDA against r²SCAN+rVV10": {"on_each_member's_sign": {"agree": 5, "disagree": 1, "too_close_to_tell": 2}, "on_each_pair's_order": {"agree": 23, "disagree": 0, "too_close_to_tell": 5}, "mean_difference": -0.243, "mean_absolute_difference_as_percent_of_the_mean_size": 70.3, "mean_absolute_difference_in_changes_between_members_as_percent_of_their_mean_size": 24.0}, "RPBE against r²SCAN+rVV10": {"on_each_member's_sign": {"agree": 8, "disagree": 0}, "on_each_pair's_order": {"agree": 21, "disagree": 1, "too_close_to_tell": 6}, "mean_difference": 0.176, "mean_absolute_difference_as_percent_of_the_mean_size": 51.1, "mean_absolute_difference_in_changes_between_members_as_percent_of_their_mean_size": 48.9}}}]}